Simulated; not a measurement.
{"title": "Electromigration barriers: the Zr interstitial in Al3Zr", "crystal": {"formula": "Al3Zr", "structure": "L12", "space group": "Pm-3m (221)", "r²SCAN conventional cell's edges in Å, and its angles": [4.086, 4.086, 4.086, 90.0, 90.0, 90.0]}, "method": "Plane-wave PAW DFT in our DFT code, in a periodic cell of 108 sites, at the perfect crystal's lattice at 0 K, with no spin–orbit coupling or zero-point energy. The learned potential PET-MAD proposed the starting structures, and gives none of the values. Structures and vibrations are r²SCAN's, without spin, with 0.25 eV of Gaussian smearing and k-points about 0.26 Å⁻¹ apart. Energies are single points on an interpolated mesh that is three times as fine, extrapolated from 0.15 eV of smearing to none, each with a search for lower electronic and magnetic states at 0.36 Å⁻¹. PBEsol and RPBE take those structures, scaled to their own volumes of the crystal. The smooth cutoff's middle is 360 eV in r²SCAN and 360 eV in the others. Each energy is corrected to zero pressure, by r²SCAN's stress and bulk modulus. The vibrations of the saddle of hop 3 were run separately, in 5 minutes on an H100, and aren't among its listed runs.", "lab_check": "This method missed its lab check. The main method differed from the measured values of 12 energies of vacancies' formation and migration by 12% on average; 5 elements' activation energies of self-diffusion by 3% on average; 5 elements' diffusion coefficients at high temperatures by a factor of 6.9 on average (all too low); 7 tracers' activation energies in compounds by 27% on average (5 too high); and 4 tracers' diffusion coefficients in compounds by a factor of 110 on average (all too low). Those are in Al, Co, Cu, Mo, MoSi2, Ni2Si, Ni3Al, NiAl, TiAl and W, and we found no firm value for Ru, Rh or Ir. Only the compounds' tracers were outside our limits. Compounds were taken as exactly stoichiometric, though a slight excess of one element can move their energies by more than these misses.", "our_tests": "In r²SCAN, in five or six crystals of high symmetry, cells of over twice the size moved 24 single defects' formation energies by 2% on average (0.13 eV at most), and 10 vacancies' barriers by 2% (0.08 eV). One of those cells' 9 searches for an interstitial missed its lowest form, by 0.2 eV. Denser k-points moved such energies by under 1% on average, and prefactors by up to threefold. A second search, on another potential, repeated 20 of 20 defects' barriers, and VASP's single points differed on 13 by under 1% on average (0.04 eV at most). A search can still miss a lower form or route. ", "about": "As this defect travels it carries 1 Zr atom with it. A migration barrier is the highest saddle of the lowest route found on which the defect advances without end, over the lowest form that has the same atoms, which needn't lie on that route. How much it carries depends on its number too, so the activation energy adds its formation energy, with atoms taken from or given to the bulk. That is an effective energy at 300 °C, with the chemical potentials that the bulk's single defects set at the exact composition. Rates are from classical harmonic transition-state theory, with the forms in equilibrium with each other, and are poor for barriers under about 0.15 eV. All methods use r²SCAN's vibrations of all the free atoms, in which any mode under 1.0 THz counts as that, but for a saddle's unstable one. Diffusion is that of a walk on the listed hops. A hop with no prefactor of its own takes that of r²SCAN's limiting one, and a form with no vibrations of its own takes the entropy of r²SCAN's lowest. The walk's count of parallel paths can be threefold off. The temperatures stand for a working chip, an accelerated test and the hottest step in making its wiring, at zero pressure. The current's force isn't calculated here. Lengths are in Å, volumes in Å³, charges in e and moments in μB. Bader charges are rough, and are left out where the program found their basins unstable.", "search": {"about": "The potential tried the extra atom's hops, alone and in exchange with a neighbour. The defect could have at most two further misplaced atoms or empty sites, within about 5 Å. It sought no saddle over 7 eV. r²SCAN screened the likely hops by single points, and refined the lowest routes by climbing-image elastic bands.", "on the potential": {"forms": 8, "elastic bands": 104}, "in r²SCAN": {"single points": 12, "relaxations": 4, "elastic bands": 3}}, "effective formation energy of its lowest form, eV": {"r²SCAN": 3.47, "PBEsol": 3.54, "RPBE": 3.15, "spread": "0.39 eV, or 12% of their mean size"}, "supercell": [[12.259, 0.0, 0.0], [0.0, 12.259, 0.0], [0.0, 0.0, 12.259]], "perfect crystal, in r²SCAN": {"Al": {"mean Bader charge": -0.26, "mean Bader volume": 17.2}, "Zr": {"mean Bader charge": 0.79, "mean Bader volume": 16.5}}, "forms, with energies over each method's lowest": [{"form": 1, "energy, eV": {"r²SCAN": 0.0, "PBEsol": 0.0, "RPBE": 0.0}, "in r²SCAN": {"parts": [{"part": "Zr interstitial", "neighbours": {"Al": "6 at 2.60"}}], "structure": {"elements, in order": "Al81Zr28", "positions": [[2.0431, -0.5598, 2.0431], [2.0431, 2.0432, -0.5599], [-0.0876, 2.0432, 6.183], [2.0431, -0.0874, 6.183], [2.0431, 2.0432, 4.646], [-0.0876, 2.0432, 10.1622], [2.0431, -0.0874, 10.1622], [2.0431, 2.0432, 8.1726], [-0.0876, 6.1831, 2.0431], [2.0431, 4.6461, 2.0431], [2.0431, 6.1831, -0.0876], [-0.0103, 6.1253, 6.1252], [2.0431, 4.1739, 6.183], [2.0431, 6.1831, 4.1738], [-0.0104, 6.1253, 10.22], [2.0431, 4.174, 10.1621], [2.0431, 6.1492, 8.1726], [-0.0876, 10.1623, 2.0431], [2.0431, 8.1726, 2.0431], [2.0431, 10.1623, -0.0875], [-0.0103, 10.2201, 6.1252], [2.0431, 8.1727, 6.1492], [2.0431, 10.1623, 4.1739], [-0.0104, 10.2201, 10.22], [2.0431, 8.1727, 10.196], [2.0431, 10.1961, 8.1725], [4.646, 2.0432, 2.0431], [6.183, -0.0874, 2.0431], [6.183, 2.0432, -0.0875], [4.1738, 2.0432, 6.183], [6.1252, -0.0103, 6.1252], [6.183, 2.0432, 4.1738], [4.1738, 2.0432, 10.1621], [6.1252, -0.0104, 10.22], [6.1492, 2.0432, 8.1725], [4.1738, 6.1831, 2.0431], [6.183, 4.1739, 2.0431], [6.1252, 6.1253, -0.0104], [4.0966, 6.1253, 6.1252], [6.1252, 4.0966, 6.1252], [6.1252, 6.1253, 4.0966], [4.0966, 6.1253, 10.22], [6.1252, 4.0967, 10.22], [6.1374, 6.1375, 8.1726], [4.1738, 10.1623, 2.0431], [6.1492, 8.1727, 2.0431], [6.1252, 10.2201, -0.0104], [4.0965, 10.2201, 6.1252], [6.1374, 8.1727, 6.1374], [6.1252, 10.2201, 4.0965], [4.0966, 10.2201, 10.22], [6.1374, 8.1727, 10.2078], [6.1374, 10.2079, 8.1726], [8.1726, 2.0432, 2.0431], [10.1622, -0.0874, 2.0431], [10.1622, 2.0432, -0.0875], [8.1726, 2.0432, 6.1492], [10.22, -0.0103, 6.1252], [10.1622, 2.0432, 4.1738], [8.1726, 2.0432, 10.196], [10.22, -0.0103, 10.22], [10.196, 2.0432, 8.1726], [8.1726, 6.1492, 2.0431], [10.1621, 4.1739, 2.0431], [10.22, 6.1253, -0.0104], [8.1726, 6.1375, 6.1374], [10.22, 4.0966, 6.1252], [10.22, 6.1253, 4.0965], [8.1726, 6.1375, 10.2078], [10.22, 4.0966, 10.22], [10.2078, 6.1375, 8.1726], [8.1726, 10.1961, 2.0431], [10.196, 8.1727, 2.0431], [10.22, 10.2201, -0.0104], [8.1726, 10.2079, 6.1374], [10.2078, 8.1727, 6.1374], [10.22, 10.2201, 4.0966], [8.1726, 10.2079, 10.2078], [10.2078, 8.1727, 10.2078], [10.2078, 10.2079, 8.1726], [-0.5598, 2.0432, 2.0431], [0.0526, 0.0527, 0.0526], [0.0526, 0.0527, 4.0335], [-0.0192, -0.0191, 8.1726], [0.0526, 4.0336, 0.0526], [0.0526, 4.0337, 4.0336], [-0.0192, 4.1054, 8.1726], [-0.0192, 8.1727, -0.0192], [-0.0192, 8.1727, 4.1053], [-0.0128, 8.1727, 8.1726], [4.0335, 0.0527, 0.0526], [4.0336, 0.0527, 4.0335], [4.1053, -0.0191, 8.1726], [4.0336, 4.0336, 0.0526], [4.0336, 4.0337, 4.0336], [4.1054, 4.1054, 8.1726], [4.1053, 8.1727, -0.0192], [4.1054, 8.1727, 4.1054], [4.099, 8.1727, 8.1726], [8.1726, -0.0191, -0.0192], [8.1726, -0.0191, 4.1053], [8.1726, -0.0126, 8.1726], [8.1726, 4.1054, -0.0192], [8.1726, 4.1055, 4.1054], [8.1726, 4.0991, 8.1726], [8.1726, 8.1727, -0.0127], [8.1726, 8.1727, 4.099], [8.1726, 8.1727, 8.1726], [2.0431, 2.0431, 2.043]]}}}, {"form": 2, "energy, eV": {"r²SCAN": 0.4, "PBEsol": 0.28, "RPBE": 0.34}, "in r²SCAN": {"parts": ["Zr on Al's site", {"part": "Al interstitial", "neighbours": {"Al": "1 at 2.38, 4 at 2.52, 1 at 2.84", "Zr": "4 at 3.02"}}], "dumbbell": "Al and Al share Al's site, 2.38 Å apart along about ⟨100⟩.", "the parts' distances from each other, from an antisite's lattice site": [5.3], "other atoms far off any site, with that distance": [["Al", 1.17]]}}, {"form": 3, "energy, eV": {"r²SCAN": 0.86, "PBEsol": 0.69, "RPBE": 0.73}, "in r²SCAN": {"parts": ["Zr on Al's site", {"part": "Al interstitial", "neighbours": {"Al": "1 at 2.39, 1 at 2.51, 3 at 2.53, 1 at 2.84", "Zr": "4 at 3.00"}}], "dumbbell": "Al and Al share Al's site, 2.39 Å apart along about ⟨100⟩.", "the parts' distances from each other, from an antisite's lattice site": [4.27], "other atoms far off any site, with that distance": [["Al", 1.19]]}}], "hops, with energies likewise": [{"hop": 1, "from form": 2, "to form": 3, "moves": ["Al goes 1.91 Å along about ⟨10-2⟩, from off the sites to Al's site", "Al goes 1.91 Å along about ⟨10-2⟩, from Al's site to off the sites", "Al goes 1.14 Å along about ⟨100⟩, from off the sites to Al's site", "Al goes 1.12 Å along about ⟨100⟩, from Al's site to off the sites"], "saddle, eV": {"r²SCAN": 1.16, "PBEsol": 0.96, "RPBE": 1.0}}, {"hop": 2, "from form": 1, "to form": 3, "moves": ["Al goes 2.37 Å along about ⟨1-10⟩, from Al's site to Al's site", "Al goes 2.16 Å along about ⟨120⟩, from Al's site to off the sites", "Zr goes 2.04 Å along about ⟨100⟩, from off the sites to Al's site", "Al goes 1.28 Å along about ⟨100⟩, from Al's site to off the sites"], "saddle, eV": {"r²SCAN": 2.0, "PBEsol": 1.88, "RPBE": 1.85}, "r²SCAN Vineyard prefactor from form 1, THz": 31.0, "note": "To within 0.15 Å, its saddle is also that of hop 3, and they share its rate in the diffusion."}, {"hop": 3, "from form": 1, "to form": 2, "moves": ["Al goes 2.35 Å along about ⟨100⟩, from Al's site to off the sites", "Zr goes 2.16 Å along about ⟨100⟩, from off the sites to Al's site", "Al goes 1.21 Å along about ⟨100⟩, from Al's site to off the sites", "Al swings aside and back"], "saddle, eV": {"r²SCAN": 2.0, "PBEsol": 1.88, "RPBE": 1.85}, "r²SCAN Vineyard prefactor from form 1, THz": 31.0, "note": "To within 0.15 Å, its saddle is also that of hop 2, and they share its rate in the diffusion."}], "directions": {"in any direction": {"the hops in one period of r²SCAN's route, each in some orientation and sense": [2, 2], "limiting hop": {"r²SCAN": 2, "PBEsol": 2, "RPBE": 3}, "migration barrier, eV": {"r²SCAN": 2.0, "PBEsol": 1.88, "RPBE": 1.85, "spread": "0.15 eV, or 8% of their mean size"}, "activation energy, with its formation, eV": {"r²SCAN": 5.47, "PBEsol": 5.42, "RPBE": 5.0, "spread": "0.47 eV, or 9% of their mean size"}, "r²SCAN migration volume": 0.6, "rates": {"r²SCAN unstable mode, i THz": 2.9, "r²SCAN Vineyard prefactor from form 1, in the fixed cell, THz": 31.0, "prefactor with thermal expansion, as used, THz": 37.0, "prefactor in a method with another limiting hop or lowest form, from r²SCAN's vibrations of those, with thermal expansion, as used, THz": {"RPBE": 37.0}, "log10 of the passages over one such saddle each way, per second, over the number of defects in the lowest form": {"100 °C": {"r²SCAN": -13.5, "PBEsol": -11.8, "RPBE": -11.4, "spread": 2.1}, "300 °C": {"r²SCAN": -4.0, "PBEsol": -3.0, "RPBE": -2.7, "spread": 1.3}, "400 °C": {"r²SCAN": -1.4, "PBEsol": -0.5, "RPBE": -0.3, "spread": 1.1}}}, "log10 of the defect's own diffusion coefficient at 300 °C, in cm²/s": {"r²SCAN": -18.5, "PBEsol": -17.5, "RPBE": -17.2}, "limiting saddle, in r²SCAN": {"moving atoms": [{"element": "Al", "off the straight line": 0.41, "neighbours": {"Al": "1 at 2.41, 2 at 2.50, 1 at 2.63, 1 at 2.71", "Zr": "1 at 2.79, 2 at 2.97"}}, {"element": "Al", "off the straight line": 0.32, "neighbours": {"Al": "1 at 2.41, 1 at 2.53, 3 at 2.54, 1 at 3.00", "Zr": "2 at 2.93, 2 at 2.99"}}, {"element": "Zr", "off the straight line": 0.09, "neighbours": {"Al": "1 at 2.67, 2 at 2.69, 1 at 2.72, 1 at 2.79, 1 at 3.08", "Zr": "2 at 3.04, 2 at 3.13"}}, {"element": "Al", "off the straight line": 0.11, "neighbours": {"Al": "1 at 2.54, 1 at 2.64, 1 at 2.72, 2 at 2.79, 1 at 2.88, 2 at 3.19", "Zr": "2 at 2.83, 2 at 2.95"}}], "structure": {"elements, in order": "Al81Zr28", "positions": [[1.9994, -0.3394, 2.0431], [2.0132, 2.0316, -0.4086], [-0.067, 2.0388, 6.166], [2.0369, -0.05, 6.1599], [2.0129, 2.0317, 4.4952], [-0.0668, 2.0388, 10.1793], [2.037, -0.0499, 10.1853], [2.0116, 2.0348, 8.1724], [-0.0863, 6.169, 2.0431], [1.9955, 4.572, 2.0433], [2.0109, 6.1828, -0.0744], [-0.0375, 6.1318, 6.1339], [2.0107, 4.1208, 6.1871], [2.0108, 6.183, 4.1607], [-0.0374, 6.1317, 10.2114], [2.0108, 4.1207, 10.1583], [2.0123, 6.1489, 8.1727], [-0.0619, 10.1846, 2.0431], [1.9945, 8.0968, 2.0431], [2.0197, 10.1764, -0.0321], [-0.0304, 10.2256, 6.1296], [2.015, 8.1893, 6.1482], [2.0197, 10.1764, 4.1183], [-0.0303, 10.2256, 10.2156], [2.015, 8.1893, 10.197], [2.016, 10.207, 8.1727], [5.7986, 1.3914, 2.0425], [6.1197, -0.998, 2.0429], [6.0819, 2.1268, -0.3322], [4.0675, 2.0421, 6.2002], [6.1109, -0.0118, 6.1648], [6.0819, 2.1271, 4.4177], [4.0673, 2.042, 10.1449], [6.111, -0.0121, 10.1801], [6.1242, 2.0491, 8.1726], [4.1323, 6.1715, 2.0431], [6.0556, 4.0908, 2.0432], [6.1134, 6.1358, 0.0112], [4.0642, 6.1325, 6.1418], [6.1128, 4.1504, 6.171], [6.1133, 6.1359, 4.0752], [4.0643, 6.1324, 10.2035], [6.1129, 4.1505, 10.1741], [6.1223, 6.1356, 8.1725], [3.8773, 10.0601, 2.043], [6.1271, 8.2566, 2.0431], [6.1121, 10.1193, -0.2312], [4.059, 10.2107, 6.1362], [6.1225, 8.1291, 6.1566], [6.112, 10.1194, 4.3173], [4.059, 10.2106, 10.2088], [6.1225, 8.129, 10.1885], [6.1227, 10.2053, 8.1726], [8.3224, 2.1203, 2.0433], [10.2142, 0.0263, 2.0431], [10.2051, 2.0444, 0.0032], [8.1882, 2.0422, 6.137], [10.1775, 0.0035, 6.0972], [10.2051, 2.0444, 4.0831], [8.1883, 2.0422, 10.2081], [10.1775, 0.0035, 10.2481], [10.19, 2.0371, 8.1726], [8.1427, 6.1236, 2.0431], [10.222, 4.1057, 2.0431], [10.2038, 6.116, -0.0069], [8.1708, 6.1293, 6.1343], [10.2033, 4.0801, 6.1185], [10.2038, 6.1161, 4.0931], [8.1708, 6.1293, 10.2109], [10.2033, 4.0801, 10.2268], [10.194, 6.1345, 8.1727], [8.3911, 10.1432, 2.0431], [10.2082, 8.1297, 2.0431], [10.1994, 10.2396, -0.0173], [8.1724, 10.2211, 6.1315], [10.1927, 8.1817, 6.1346], [10.1994, 10.2395, 4.1035], [8.1724, 10.221, 10.2137], [10.1927, 8.1817, 10.2106], [10.1917, 10.2208, 8.1726], [0.0284, 2.0513, 2.0433], [0.0094, 0.0097, 0.0028], [0.0094, 0.0097, 4.0836], [-0.0351, -0.0139, 8.1727], [0.0231, 4.0825, 0.0019], [0.023, 4.0826, 4.0845], [-0.0387, 4.0993, 8.1727], [-0.0364, 8.1774, -0.0211], [-0.0364, 8.1775, 4.1074], [-0.0359, 8.1763, 8.1726], [4.1161, -0.0345, 0.0468], [4.1159, -0.0343, 4.0391], [4.0754, -0.0237, 8.1725], [4.0168, 4.1424, -0.0613], [4.0165, 4.1427, 4.1476], [4.0679, 4.1115, 8.1726], [4.0681, 8.1435, -0.0307], [4.068, 8.1436, 4.1168], [4.0631, 8.1701, 8.1726], [8.0405, 0.0184, 0.0849], [8.0406, 0.0184, 4.0014], [8.1635, -0.0071, 8.1725], [8.1499, 4.1062, -0.0104], [8.1499, 4.1064, 4.0967], [8.172, 4.0991, 8.1726], [8.1731, 8.146, -0.0152], [8.1731, 8.146, 4.1014], [8.1704, 8.1694, 8.1726], [3.1091, 2.149, 2.0434]]}}}}, "for reference, copper's vacancy, calculated alike": {"migration barrier, eV": {"r²SCAN": 0.81, "PBEsol": 0.82, "RPBE": 0.69}, "activation energy, with its formation, eV": {"r²SCAN": 1.96, "PBEsol": 2.07, "RPBE": 1.68}}, "run_times": ["r²SCAN relaxation of the crystal, and its stresses in each functional, in our DFT code (4 atoms): 23 s on 16 vCPUs (AMD EPYC).", "r²SCAN relaxation in our DFT code, 4 runs (108 to 109 atoms): 11 to 68 s each on 16 vCPUs (AMD EPYC).", "r²SCAN single point, with a search for lower electronic states, in our DFT code (108 atoms): 162 s on 16 vCPUs (AMD EPYC).", "PBEsol single point, with a search for lower electronic states, in our DFT code (108 atoms): 92 s on 16 vCPUs (AMD EPYC).", "RPBE single point, with a search for lower electronic states, in our DFT code (108 atoms): 73 s on 16 vCPUs (AMD EPYC).", "r²SCAN vibrations in our DFT code, 4 runs (108 to 109 atoms): 9 to 205 s each on one H200.", "search for forms and paths on a learned potential (109 atoms): 2,349 s on 16 vCPUs (AMD EPYC).", "r²SCAN single points on proposed structures in our DFT code, 2 runs (109 atoms): 132 to 135 s each on 16 vCPUs (AMD EPYC).", "r²SCAN climbing-image elastic band in our DFT code, 3 runs (109 atoms): 15 to 25 s each on one H200.", "r²SCAN relaxation in our DFT code (109 atoms): 8 s on one H200.", "r²SCAN single point, with a search for lower electronic states, in our DFT code, 6 runs (109 atoms): 13 to 20 s each on one H200.", "PBEsol single point, with a search for lower electronic states, in our DFT code, 6 runs (109 atoms): 10 to 17 s each on one H200.", "RPBE single point, with a search for lower electronic states, in our DFT code, 6 runs (109 atoms): 10 to 22 s each on one H200."]}